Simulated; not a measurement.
{"material": "F-43m GaAs(110) on F-43m LuNiSb(110)", "family": "junctions of semiconductors and insulators", "design": {"substrate": "LuNiSb", "film": "GaAs", "fit": 1}, "method": "One abrupt interface between two stoichiometric slabs in vacuum, at 0 K, with the film strained to the substrate. Indices are on the axes of each space group's standard setting. Each crystal was relaxed beforehand in r²SCAN+rVV10 in VASP. The learned potential PET-MAD ranked its faces and endings, and with D3 chose the arrangement, and but for magnetic metals and some other magnets set the film's thinning and inner displacements and each slab's far face, which DFT holds as they are. r²SCAN+rVV10 in our DFT code (PAW, 480 eV, dipole correction) relaxed up to 6 Å on each side of the interface, and the same atoms of each slab alone, for up to three pairs of endings. The values are those of the pair with the highest work of separation less the cost of its two cuts, which is the potential's less what the bare slabs gain in DFT. Band edges are those of the unstrained bulk crystals in HSE06, plus any spin–orbit shift from r²SCAN in VASP, lined up by the atoms' potentials in each slab's middle, and followed to the interface along any field there.", "check_against_measurements": {"summary": "The valence offsets were compared with published measurements on 103 pairs, whatever face was measured, and the conduction offsets on 40, many of them derived from measured gaps. They were 0.91 and 0.93 eV off (root mean square). Half of the valence offsets were within 0.38 eV, but 19 missed by over 1 eV, and the worst by 3.9 eV. Sorted afterwards, those with a face that is said to be made neutral by a partly filled plane, or with a warning of a field, did no better than predicting no change, and those with a gap of over 6 eV were about 1.2 eV off. The work and the dipole are unchecked. About a fifth of the library was added after this comparison: most of its magnets, ordered alloys and semimetals, every crystal of over 24 atoms, and those with Pr, Nd or a noble gas.", "properties": {"valence offset": {"bar": "missed, with a mean error in a change of 0.92 eV, against a bar of 0.35 and 1.76 for predicting no change", "least_change_taken_as_resolved": "0.95 eV"}, "conduction offset": {"bar": "missed, with a mean error in a change of 0.70 eV, against a bar of 0.35 and 1.42 for predicting no change", "least_change_taken_as_resolved": "0.95 eV"}}}, "known_limit": "Where our DFT code holds a lanthanide's 4f shell in the core, it uses pslibrary's PAW files with an added f projector. That projector was set by agreement with VASP, so a repeat in VASP isn't wholly independent. Our DFT code often warns that a k-mesh, which is shifted off Γ, lacks the crystal's symmetry. For 107 bulk crystals with that warning, the HSE06 gaps were within 0.1 eV of VASP's. Its effect on the slabs is untested.", "warnings": ["The 4f electrons of Lu are held in the core, as for a trivalent atom, by pslibrary's PAW files with an added f projector that was set by agreement with VASP.", "Nothing tests how far the two crystals would react in time, or whether this interface could be grown. Other faces, endings or oxygen contents can give very different values."], "substrate": {"formula": "LuNiSb", "space_group": "F-43m", "lattice_lengths_A": [6.199, 6.199, 6.199], "face": "(110)", "cells_in_the_ending": 1, "outer_planes_before_relaxing": "LuNiSb, LuNiSb at 2.2 Å", "on_the_relaxed_bare_face": "each element's outermost atom lies at a depth of 0.0 Å for Sb, 0.1 Å for Lu and 0.3 Å for Ni", "hse06_gap_eV": 0.34, "r2scan_rvv10_gap_without_spin_orbit_coupling_eV": 0.32, "spin_orbit_coupling_included": true, "bare_ionisation_energy_eV": 3.82, "bare_electron_affinity_eV": 3.48}, "film": {"formula": "GaAs", "space_group": "F-43m", "lattice_lengths_A": [5.65, 5.65, 5.65], "face": "(110)", "cells_in_the_ending": 1, "outer_planes_before_relaxing": "GaAs, GaAs at 2.0 Å", "on_the_relaxed_bare_face": "each element's outermost atom lies at a depth of 0.0 Å for As and 0.7 Å for Ga", "note": "The lattice lengths are the unstrained crystal's, and the bare levels the strained film's.", "hse06_gap_eV": 1.31, "r2scan_rvv10_gap_without_spin_orbit_coupling_eV": 1.02, "spin_orbit_coupling_included": true, "bare_ionisation_energy_eV": 5.05, "bare_electron_affinity_eV": 3.74}, "fit": "4 cells of GaAs(110) on 3 of LuNiSb(110), with [1-10] along [1-1-2], in 81.5 Å² and 195 atoms; the film is strained by −5.0% and −5.0% in the plane and +3.3% along its normal", "values": {"valence_offset_eV": -0.46, "conduction_offset_eV": 0.5, "work_of_separation_J_per_m2": 1.37, "shortest_distance_across_A": 2.36, "interface_dipole_eV": 0.77, "alignment": "straddling (type I), with the lower conduction edge in LuNiSb and the higher valence edge in LuNiSb"}, "standard_errors": {}, "definitions": {"valence_offset_eV": "The film's valence edge less the substrate's.", "conduction_offset_eV": "The film's conduction edge less the substrate's.", "work_of_separation_J_per_m2": "The energy to part the interface into two relaxed slabs, with the film still strained.", "shortest_distance_across_A": "The shortest distance between an atom of the substrate and one of the film.", "interface_dipole_eV": "How far joining raises the film's levels against the substrate's, from where a common vacuum level puts them."}, "search": ["the learned potential PET-MAD, with D3's dispersion, relaxed 32 placings, and has a work of separation of 1.36 J/m² for this one", "LuNiSb ends, before relaxing and in one cell of its face, in LuNiSb, LuNiSb at 2.2 Å", "GaAs ends, before relaxing and in one cell of its face, in GaAs, GaAs at 2.0 Å"], "other_endings": [], "bonding": "shortest distance across 2.36 Å (Ga–Ni, the film's atom first); contacts within 1.17 times their covalent radii and 0.7 Å of both atoms' shortest: Ga–Ni 2.5 per nm² at 2.36–2.49 Å, As–Ni 2.5 per nm² at 2.38–2.55 Å, Ga–Sb 2.5 per nm² at 2.69–2.83 Å, Ga–Lu 3.7 per nm² at 2.73–3.22 Å, As–Lu 6.1 per nm² at 2.76–3.36 Å, As–Sb 1.2 per nm² at 2.82 Å", "structure": {"cell_A": [[4.383, 6.199, 0.0], [-8.766, 6.199, 0.0], [0.0, 0.0, 60.48]], "symbols": "Lu Ni Sb Lu Ni Sb Lu Ni Sb Lu Ni Sb Lu Ni Sb Lu Ni Sb Lu Ni Sb Lu Ni Sb Lu Ni Sb Lu Ni Sb Lu Ni Sb Lu Ni Sb Lu Ni Sb Lu Ni Sb Lu Ni Sb Lu Ni Sb Lu Ni Sb Lu Ni Sb Lu Ni Sb Lu Ni Sb Lu Ni Sb Lu Ni Sb Lu Ni Sb Lu Ni Sb Lu Ni Sb Lu Ni Sb Lu Ni Sb Lu Ni Sb Lu Ni Sb Lu Ni Sb Lu Ni Sb Lu Ni Sb Lu Ni Sb Ga As Ga As Ga As Ga As Ga As Ga As Ga As Ga As Ga As Ga As Ga As Ga As Ga As Ga As Ga As Ga As Ga As Ga As Ga As Ga As Ga As Ga As Ga As Ga As Ga As Ga As Ga As Ga As Ga As Ga As Ga As Ga As Ga As Ga As Ga As Ga As Ga As Ga As Ga As Ga As Ga As Ga As Ga As Ga As Ga As Ga As Ga As Ga As", "substrate_atoms": 99, "positions_from_the_learned_potential_A": [[-4.38, 6.21, 6.7], [-2.19, 10.8, 6.85], [-4.38, 9.32, 6.61], [-2.19, 9.29, 8.88], [-4.38, 7.73, 8.9], [-2.19, 6.21, 8.89], [-4.38, 6.19, 11.09], [-2.19, 10.85, 11.08], [-4.38, 9.29, 11.09], [-2.19, 9.3, 13.27], [-4.38, 7.75, 13.27], [-2.19, 6.2, 13.27], [-4.38, 12.4, 15.47], [-2.19, 10.85, 15.47], [-4.38, 9.3, 15.47], [-2.19, 9.3, 17.66], [-4.38, 7.75, 17.66], [-2.19, 6.2, 17.66], [-4.38, 6.2, 19.85], [-2.19, 10.85, 19.85], [-4.38, 9.3, 19.85], [-2.19, 9.3, 22.04], [-4.38, 7.75, 22.04], [-2.19, 6.2, 22.04], [-4.39, 6.2, 24.21], [-6.58, 4.66, 24.19], [-4.41, 9.29, 24.23], [-2.17, 9.26, 26.3], [-4.4, 7.73, 26.41], [-2.27, 6.19, 26.41], [-4.45, 6.33, 28.85], [-6.47, 4.64, 28.48], [-4.26, 9.39, 28.39], [0.0, 0.01, 6.7], [2.19, 4.6, 6.85], [-0.0, 3.12, 6.61], [-6.57, 9.29, 8.88], [-0.0, 1.53, 8.9], [-6.57, 6.21, 8.89], [-4.38, 12.39, 11.09], [2.19, 4.65, 11.08], [-0.0, 3.09, 11.09], [-6.57, 9.3, 13.27], [0.0, 1.55, 13.27], [-6.57, 6.2, 13.27], [-0.0, 6.2, 15.47], [2.19, 4.65, 15.47], [0.0, 3.1, 15.47], [-6.57, 9.3, 17.66], [0.0, 1.55, 17.66], [-6.57, 6.2, 17.66], [0.0, 0.0, 19.85], [2.19, 4.65, 19.85], [0.0, 3.1, 19.85], [-6.57, 9.3, 22.04], [-0.0, 1.55, 22.04], [-6.57, 6.2, 22.04], [4.37, 6.2, 24.26], [2.19, 4.64, 24.27], [0.02, 3.09, 24.23], [2.17, 3.13, 26.51], [0.02, 1.54, 26.46], [-6.53, 6.21, 26.43], [-8.52, 6.37, 28.81], [2.23, 4.74, 28.97], [-0.09, 3.19, 28.57], [0.0, 6.21, 6.7], [-2.19, 4.6, 6.85], [-4.38, 3.12, 6.61], [-2.19, 3.09, 8.88], [-0.0, 7.73, 8.9], [2.19, 6.21, 8.89], [-0.0, 6.19, 11.09], [-2.19, 4.65, 11.08], [-0.0, 9.29, 11.09], [-2.19, 3.1, 13.27], [-0.0, 7.75, 13.27], [2.19, 6.2, 13.27], [-4.38, 6.2, 15.47], [-2.19, 4.65, 15.47], [-0.0, 9.3, 15.47], [-2.19, 3.1, 17.66], [-0.0, 7.75, 17.66], [2.19, 6.2, 17.66], [0.0, 6.2, 19.85], [-2.19, 4.65, 19.85], [-0.0, 9.3, 19.85], [-2.19, 3.1, 22.04], [0.0, 7.75, 22.04], [2.19, 6.2, 22.04], [0.02, 6.19, 24.25], [-2.19, 4.66, 24.2], [-4.37, 3.09, 24.19], [-2.19, 3.08, 26.35], [0.01, 7.74, 26.39], [2.24, 6.19, 26.57], [-0.13, 6.26, 28.57], [-2.34, 4.67, 28.47], [-4.42, 3.23, 28.46], [3.1, 5.82, 53.14], [1.01, 4.97, 53.87], [0.18, 5.56, 51.62], [-4.28, 11.04, 51.46], [3.43, 5.58, 49.42], [1.17, 4.86, 49.47], [0.16, 5.57, 47.39], [-4.28, 11.04, 47.39], [3.45, 5.57, 45.32], [1.2, 4.84, 45.32], [0.16, 5.57, 43.26], [-4.28, 11.04, 43.26], [3.45, 5.57, 41.2], [1.2, 4.84, 41.2], [0.16, 5.57, 39.13], [-4.28, 11.04, 39.13], [3.45, 5.57, 37.07], [1.2, 4.84, 37.07], [0.04, 5.57, 35.08], [-4.22, 11.06, 35.05], [3.34, 5.69, 33.17], [1.19, 4.72, 33.17], [0.83, 5.34, 30.92], [-4.91, 11.11, 30.99], [-1.29, 8.92, 53.14], [-3.37, 8.07, 53.87], [-4.21, 8.66, 51.62], [0.1, 7.94, 51.46], [-0.95, 8.68, 49.42], [-3.21, 7.96, 49.47], [-4.22, 8.67, 47.39], [0.1, 7.94, 47.39], [-0.94, 8.67, 45.32], [-3.19, 7.94, 45.32], [-4.22, 8.67, 43.26], [0.1, 7.94, 43.26], [-0.94, 8.67, 41.2], [-3.19, 7.94, 41.2], [-4.22, 8.67, 39.13], [0.1, 7.94, 39.13], [-0.94, 8.67, 37.07], [-3.19, 7.94, 37.07], [-4.16, 8.69, 34.98], [0.08, 7.93, 34.97], [-0.83, 8.62, 32.82], [-3.16, 8.03, 32.84], [-4.57, 8.72, 30.97], [0.47, 7.97, 30.78], [0.91, 2.72, 53.14], [-1.18, 1.87, 53.87], [-2.01, 2.47, 51.62], [-6.47, 7.94, 51.46], [1.24, 2.48, 49.42], [-1.02, 1.76, 49.47], [-2.03, 2.47, 47.39], [-6.47, 7.94, 47.39], [1.26, 2.47, 45.32], [-1.0, 1.74, 45.32], [-2.03, 2.47, 43.26], [-6.47, 7.94, 43.26], [1.26, 2.47, 41.2], [-1.0, 1.74, 41.2], [-2.03, 2.47, 39.13], [-6.47, 7.94, 39.13], [1.26, 2.47, 37.07], [-1.0, 1.74, 37.07], [-2.06, 2.52, 35.03], [-6.39, 7.89, 35.05], [1.33, 2.32, 33.0], [-1.0, 1.85, 32.98], [-1.72, 2.82, 30.82], [-6.75, 7.71, 30.82], [-3.48, 5.82, 53.14], [-5.56, 4.97, 53.87], [-6.4, 5.56, 51.62], [-2.09, 4.84, 51.46], [-3.14, 5.58, 49.42], [-5.4, 4.86, 49.47], [-6.42, 5.57, 47.39], [-2.09, 4.84, 47.39], [-3.13, 5.57, 45.32], [-5.38, 4.84, 45.32], [-6.42, 5.57, 43.26], [-2.09, 4.84, 43.26], [-3.13, 5.57, 41.2], [-5.38, 4.84, 41.2], [-6.42, 5.57, 39.13], [-2.09, 4.84, 39.13], [-3.13, 5.57, 37.07], [-5.38, 4.84, 37.07], [-6.33, 5.53, 34.96], [-2.22, 4.89, 34.94], [-3.16, 5.66, 32.78], [-5.4, 4.79, 32.82], [-6.65, 5.24, 30.76], [-1.88, 5.25, 30.72]], "relaxed_positions_A": [[-4.38, 6.21, 6.7], [-2.19, 10.8, 6.85], [-4.38, 9.32, 6.61], [-2.19, 9.29, 8.88], [-4.38, 7.73, 8.9], [-2.19, 6.21, 8.89], [-4.38, 6.19, 11.09], [-2.19, 10.85, 11.08], [-4.38, 9.29, 11.09], [-2.19, 9.3, 13.27], [-4.38, 7.75, 13.27], [-2.19, 6.2, 13.27], [-4.38, 12.4, 15.47], [-2.19, 10.85, 15.47], [-4.38, 9.3, 15.47], [-2.19, 9.3, 17.66], [-4.38, 7.75, 17.66], [-2.19, 6.2, 17.66], [-4.38, 6.2, 19.85], [-2.19, 10.85, 19.85], [-4.38, 9.3, 19.85], [-2.19, 9.3, 22.04], [-4.38, 7.75, 22.04], [-2.19, 6.2, 22.04], [-4.39, 6.2, 24.2], [-6.58, 4.67, 24.19], [-4.41, 9.3, 24.22], [-2.16, 9.26, 26.28], [-4.4, 7.75, 26.4], [-2.27, 6.21, 26.38], [-4.45, 6.32, 28.79], [-6.48, 4.64, 28.45], [-4.24, 9.38, 28.39], [0.0, 0.01, 6.7], [2.19, 4.6, 6.85], [-0.0, 3.12, 6.61], [-6.57, 9.29, 8.88], [-0.0, 1.53, 8.9], [-6.57, 6.21, 8.89], [-4.38, 12.39, 11.09], [2.19, 4.65, 11.08], [-0.0, 3.09, 11.09], [-6.57, 9.3, 13.27], [0.0, 1.55, 13.27], [-6.57, 6.2, 13.27], [0.0, 6.2, 15.47], [2.19, 4.65, 15.47], [0.0, 3.1, 15.47], [-6.57, 9.3, 17.66], [0.0, 1.55, 17.66], [-6.57, 6.2, 17.66], [0.0, 0.0, 19.85], [2.19, 4.65, 19.85], [0.0, 3.1, 19.85], [-6.57, 9.3, 22.04], [0.0, 1.55, 22.04], [-6.57, 6.2, 22.04], [4.38, 6.21, 24.26], [2.2, 4.65, 24.26], [0.02, 3.1, 24.23], [2.18, 3.13, 26.5], [0.03, 1.56, 26.46], [-6.53, 6.2, 26.41], [-8.51, 6.35, 28.79], [2.2, 4.66, 29.06], [-0.12, 3.18, 28.58], [0.0, 6.21, 6.7], [-2.19, 4.6, 6.85], [-4.38, 3.12, 6.61], [-2.19, 3.09, 8.88], [-0.0, 7.73, 8.9], [2.19, 6.21, 8.89], [-0.0, 6.19, 11.09], [-2.19, 4.65, 11.08], [-0.0, 9.29, 11.09], [-2.19, 3.1, 13.27], [0.0, 7.75, 13.27], [2.19, 6.2, 13.27], [-4.38, 6.2, 15.47], [-2.19, 4.65, 15.47], [0.0, 9.3, 15.47], [-2.19, 3.1, 17.66], [0.0, 7.75, 17.66], [2.19, 6.2, 17.66], [0.0, 6.2, 19.85], [-2.19, 4.65, 19.85], [0.0, 9.3, 19.85], [-2.19, 3.1, 22.04], [0.0, 7.75, 22.04], [2.19, 6.2, 22.04], [0.02, 6.2, 24.25], [-2.18, 4.66, 24.2], [-4.37, 3.1, 24.18], [-2.19, 3.09, 26.34], [0.01, 7.75, 26.4], [2.23, 6.2, 26.55], [-0.13, 6.25, 28.56], [-2.34, 4.71, 28.43], [-4.41, 3.24, 28.43], [3.08, 5.81, 53.18], [0.99, 4.96, 53.91], [0.16, 5.55, 51.66], [-4.3, 11.03, 51.5], [3.41, 5.57, 49.46], [1.16, 4.85, 49.51], [0.14, 5.56, 47.43], [-4.3, 11.03, 47.43], [3.43, 5.56, 45.36], [1.18, 4.83, 45.36], [0.14, 5.56, 43.3], [-4.3, 11.03, 43.3], [3.43, 5.56, 41.24], [1.18, 4.83, 41.24], [0.14, 5.56, 39.17], [-4.3, 11.03, 39.17], [3.43, 5.56, 37.11], [1.18, 4.83, 37.11], [0.0, 5.56, 35.13], [-4.23, 11.04, 35.08], [3.31, 5.65, 33.19], [1.15, 4.7, 33.22], [0.76, 5.35, 30.98], [-4.92, 11.09, 30.99], [-1.3, 8.91, 53.18], [-3.39, 8.06, 53.91], [-4.22, 8.65, 51.66], [0.09, 7.93, 51.5], [-0.97, 8.67, 49.46], [-3.23, 7.95, 49.51], [-4.24, 8.66, 47.43], [0.08, 7.93, 47.43], [-0.95, 8.66, 45.36], [-3.2, 7.93, 45.36], [-4.24, 8.66, 43.3], [0.08, 7.93, 43.3], [-0.95, 8.66, 41.24], [-3.2, 7.93, 41.24], [-4.24, 8.66, 39.17], [0.08, 7.93, 39.17], [-0.95, 8.66, 37.11], [-3.2, 7.93, 37.11], [-4.17, 8.67, 35.01], [0.06, 7.92, 35.01], [-0.82, 8.6, 32.84], [-3.17, 8.02, 32.86], [-4.57, 8.7, 30.97], [0.45, 7.94, 30.78], [0.89, 2.71, 53.18], [-1.2, 1.86, 53.91], [-2.03, 2.45, 51.66], [-6.49, 7.93, 51.5], [1.22, 2.47, 49.46], [-1.04, 1.75, 49.51], [-2.05, 2.46, 47.43], [-6.49, 7.93, 47.43], [1.24, 2.46, 45.36], [-1.01, 1.73, 45.36], [-2.05, 2.46, 43.3], [-6.49, 7.93, 43.3], [1.24, 2.46, 41.24], [-1.01, 1.73, 41.24], [-2.05, 2.46, 39.17], [-6.49, 7.93, 39.17], [1.24, 2.46, 37.11], [-1.01, 1.73, 37.11], [-2.08, 2.52, 35.08], [-6.41, 7.88, 35.08], [1.32, 2.3, 33.01], [-1.01, 1.82, 33.05], [-1.71, 2.75, 30.88], [-6.75, 7.68, 30.84], [-3.49, 5.81, 53.18], [-5.58, 4.96, 53.91], [-6.41, 5.55, 51.66], [-2.11, 4.83, 51.5], [-3.16, 5.57, 49.46], [-5.42, 4.85, 49.51], [-6.43, 5.56, 47.43], [-2.11, 4.83, 47.43], [-3.14, 5.56, 45.36], [-5.4, 4.83, 45.36], [-6.43, 5.56, 43.3], [-2.11, 4.83, 43.3], [-3.14, 5.56, 41.24], [-5.4, 4.83, 41.24], [-6.43, 5.56, 39.17], [-2.11, 4.83, 39.17], [-3.14, 5.56, 37.11], [-5.4, 4.83, 37.11], [-6.34, 5.51, 34.98], [-2.26, 4.89, 34.97], [-3.16, 5.65, 32.79], [-5.41, 4.77, 32.82], [-6.64, 5.22, 30.73], [-1.88, 5.17, 30.72]], "largest_force_eV_per_A": 0.017}, "run_times": ["structure search with the learned potential PET-MAD and D3 (195 atoms): 379 s on 16 vCPUs (AMD EPYC).", "r²SCAN+rVV10 potentials and edges of a bulk crystal in our DFT code (3 atoms): 5 s on 16 vCPUs (AMD EPYC).", "HSE06 band edges of a bulk crystal in our DFT code (3 atoms): 75 s on 16 vCPUs (AMD EPYC).", "r²SCAN+rVV10 potentials and edges of a bulk crystal in our DFT code (2 atoms): 9 s on 16 vCPUs (Intel Xeon).", "HSE06 band edges of a bulk crystal in our DFT code (2 atoms): 11 s on 16 vCPUs (Intel Xeon).", "r²SCAN+rVV10 relaxation of a slab in our DFT code, 2 runs (99 to 195 atoms): 812 to 8,079 s each on 16 vCPUs (AMD EPYC).", "r²SCAN+rVV10 single point of a slab in our DFT code (195 atoms): 2,630 s on 60 vCPUs (Intel Xeon).", "r²SCAN+rVV10 single point of a slab in our DFT code (99 atoms): 567 s on 16 vCPUs (AMD EPYC).", "r²SCAN+rVV10 relaxation of a slab in our DFT code (96 atoms): 137 s on 16 vCPUs (Intel Xeon).", "r²SCAN+rVV10 single point of a slab in our DFT code (96 atoms): 71 s on 16 vCPUs (AMD EPYC)."]}